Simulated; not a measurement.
{"series": "The ideal strength of LiNbO3-type crystals in tension along [1 0 -1 1]", "what_changes": "the crystal", "about": "These values are gathered from the members' own records, and the series may have further members that aren't given here. A pair of members is compared in the methods that have both. The methods disagree on it if two put it in opposite orders, each by more than any stated margin, and it's otherwise too close to tell if one is within that margin. Signs are counted likewise. A percentage is null where the mean size is within the margin. Agreement between methods doesn't show that they're right.", "quantities": [{"quantity": "the peak stress, in GPa", "methods_and_checks": ["The ideal strength is the first peak of the true stress against the engineering strain, along a path that keeps the cell's periodicity and the symmetry that the load leaves. It is an upper bound for a crystal with no defects, and real ones usually fail far below it. Each functional followed its own path in VASP 6.6.1 (a patched build), but any value of HSE06's is an estimate from a single point. On the cases calculated so far, the main method missed its check against published measurements, most of them taken from abstracts or at second hand: the limit in tension should be at least the strength of the best whiskers, nanowires and sheets, and was 2.4 times that at the median of 31 axes. But it was over 10% below in 5, mostly fcc metals along [1 1 0], whose measurements are themselves doubtful. Over all, the order was right in 84% of the pairs whose measurements differ by over 30%."], "members": [{"member": "LiNbO3-type LiNbO3", "note": "In r²SCAN the path becomes unstable at about 9.0% strain and 10.4 GPa, which is 89% of its highest stress, by a long elastic wave that runs along about (0, -0.6, 0.8) in x, y and z and moves the atoms along (0, -0.2, 1). Beyond that the crystal would leave this path. It may fail there, or turn into a less symmetric form that carries more, which wasn't followed. In r²SCAN the structure changes abruptly, or the stress dips, just past 9.4% strain and 10.5 GPa, so its highest stress may be another form's. In PBEsol the structure changes abruptly, or the stress dips, just past 8.8% strain and 9.87 GPa, so its highest stress may be another form's. In RPBE the structure changes abruptly, or the stress dips, just past 6.2% strain and 4.81 GPa, so its highest stress may be another form's.", "r2SCAN": 11.7, "PBEsol": 11.6, "RPBE": 5.9, "HSE06": 10.7}, {"member": "LiNbO3-type LiTaO3", "note": "In r²SCAN the path becomes unstable at about 9.9% strain and 13.7 GPa, which is 87% of its highest stress, by a long elastic wave that runs along about (1, 0, 0) in x, y and z and moves the atoms along (0, 0, -1). Beyond that the crystal would leave this path. It may fail there, or turn into a less symmetric form that carries more, which wasn't followed. In RPBE the structure changes abruptly, or the stress dips, just past 6.2% strain and 7.26 GPa, so its highest stress may be another form's. The functionals peak at very different strains, so they may not fail in the same way.", "r2SCAN": 15.8, "PBEsol": 12.5, "RPBE": 9.46, "HSE06": 14.8}], "agreement": {"margin": 0.2, "all methods": {"on_each_member's_sign": {"agree": 2, "disagree": 0}, "on_each_pair's_order": {"agree": 1, "disagree": 0}}, "PBEsol against r2SCAN": {"on_each_member's_sign": {"agree": 2, "disagree": 0}, "on_each_pair's_order": {"agree": 1, "disagree": 0}, "mean_difference": -1.7, "mean_absolute_difference_as_percent_of_the_mean_size": 12.4, "mean_absolute_difference_in_changes_between_members_as_percent_of_their_mean_size": 78.0}, "RPBE against r2SCAN": {"on_each_member's_sign": {"agree": 2, "disagree": 0}, "on_each_pair's_order": {"agree": 1, "disagree": 0}, "mean_difference": -6.07, "mean_absolute_difference_as_percent_of_the_mean_size": 44.1, "mean_absolute_difference_in_changes_between_members_as_percent_of_their_mean_size": 13.2}, "HSE06 against r2SCAN": {"on_each_member's_sign": {"agree": 2, "disagree": 0}, "on_each_pair's_order": {"agree": 1, "disagree": 0}, "mean_difference": -1.0, "mean_absolute_difference_as_percent_of_the_mean_size": 7.3, "mean_absolute_difference_in_changes_between_members_as_percent_of_their_mean_size": 0.0}}}, {"quantity": "the strain at the peak, in per cent", "methods_and_checks": ["The ideal strength is the first peak of the true stress against the engineering strain, along a path that keeps the cell's periodicity and the symmetry that the load leaves. It is an upper bound for a crystal with no defects, and real ones usually fail far below it. Each functional followed its own path in VASP 6.6.1 (a patched build), but any value of HSE06's is an estimate from a single point. On the cases calculated so far, the main method missed its check against published measurements, most of them taken from abstracts or at second hand: the limit in tension should be at least the strength of the best whiskers, nanowires and sheets, and was 2.4 times that at the median of 31 axes. But it was over 10% below in 5, mostly fcc metals along [1 1 0], whose measurements are themselves doubtful. Over all, the order was right in 84% of the pairs whose measurements differ by over 30%."], "members": [{"member": "LiNbO3-type LiNbO3", "note": "In r²SCAN the path becomes unstable at about 9.0% strain and 10.4 GPa, which is 89% of its highest stress, by a long elastic wave that runs along about (0, -0.6, 0.8) in x, y and z and moves the atoms along (0, -0.2, 1). Beyond that the crystal would leave this path. It may fail there, or turn into a less symmetric form that carries more, which wasn't followed. In r²SCAN the structure changes abruptly, or the stress dips, just past 9.4% strain and 10.5 GPa, so its highest stress may be another form's. In PBEsol the structure changes abruptly, or the stress dips, just past 8.8% strain and 9.87 GPa, so its highest stress may be another form's. In RPBE the structure changes abruptly, or the stress dips, just past 6.2% strain and 4.81 GPa, so its highest stress may be another form's.", "r2SCAN": 20.0, "PBEsol": 18.8, "RPBE": 16.4}, {"member": "LiNbO3-type LiTaO3", "note": "In r²SCAN the path becomes unstable at about 9.9% strain and 13.7 GPa, which is 87% of its highest stress, by a long elastic wave that runs along about (1, 0, 0) in x, y and z and moves the atoms along (0, 0, -1). Beyond that the crystal would leave this path. It may fail there, or turn into a less symmetric form that carries more, which wasn't followed. In RPBE the structure changes abruptly, or the stress dips, just past 6.2% strain and 7.26 GPa, so its highest stress may be another form's. The functionals peak at very different strains, so they may not fail in the same way.", "r2SCAN": 18.9, "PBEsol": 7.9, "RPBE": 16.0}], "agreement": {"margin": 2.0, "all methods": {"on_each_member's_sign": {"agree": 2, "disagree": 0}, "on_each_pair's_order": {"agree": 0, "disagree": 0, "too_close_to_tell": 1}}, "PBEsol against r2SCAN": {"on_each_member's_sign": {"agree": 2, "disagree": 0}, "on_each_pair's_order": {"agree": 0, "disagree": 0, "too_close_to_tell": 1}, "mean_difference": -6.1, "mean_absolute_difference_as_percent_of_the_mean_size": 31.4, "mean_absolute_difference_in_changes_between_members_as_percent_of_their_mean_size": null}, "RPBE against r2SCAN": {"on_each_member's_sign": {"agree": 2, "disagree": 0}, "on_each_pair's_order": {"agree": 0, "disagree": 0, "too_close_to_tell": 1}, "mean_difference": -3.25, "mean_absolute_difference_as_percent_of_the_mean_size": 16.7, "mean_absolute_difference_in_changes_between_members_as_percent_of_their_mean_size": null}}}]}